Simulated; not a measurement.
{"subject": "Segregation of Re to the Σ11 (113)[1-10] symmetric tilt boundary of Mo (bcc)", "series": ["Guests at the Σ11 (113)[1-10] symmetric tilt boundary of Mo (bcc), in which the guest changes", "Re at the grain boundaries of Mo (bcc), in which the boundary changes", "Re at the Σ11 (113)[1-10] symmetric tilt boundary of bcc metals, in which the host changes"], "method": "Plane-wave PAW r²SCAN, at a cutoff of 450 eV, with no spin–orbit coupling, zero-point energy or entropy. The periodic cell has 168 sites and one guest for every 0.99 nm² of the boundary, 10.0 Å from its images. Its size is fixed, and its second boundary, whose atoms are held, is 13.6 Å away. The learned potential PET-MAD proposed forms at the boundary from 31 starts. r²SCAN relaxed 7 of those forms, mostly the likeliest to be lowest. The perfect crystal, in a cell of 128 sites, was searched likewise. The starts had the guest both on sites and in holes, and an atom that it replaces goes to the perfect crystal. A guest beside a vacancy wasn't tried, and a large one may lie lower there. Relaxations ran to 0.015 eV/Å, looser than the program's default, on 4 k-points with a Gaussian smearing of 0.25 eV. Each energy is a single point on 22 k-points, at a smearing of 0.15 eV, with a search for lower electronic states, extrapolated to no smearing. In those the program solves a few k-points and interpolates to the rest, which isn't its default, and the search's trials take a coarser mesh. The other cells' meshes are about as dense. The other methods are such single points on r²SCAN's lowest structures, scaled to their own volume of Mo: PBEsol (330 eV, lengths × 0.9932) and RPBE (330 eV, lengths × 1.008). Neighbours are an element's atoms up to 1.25 times as far as its nearest. A segregation energy is a form's energy less that of the guest's lowest form in the perfect crystal, so a negative one means that the boundary binds it. Whether the guest would dissolve or precipitate isn't tested.", "known_errors": "In our tests on 14 cases in metals, twice the area moved the lowest segregation energy by 0.04 eV on average (6% of the mean size, and at most 0.20 eV), and the change in the work of separation by 0.05 eV on average (5% of the mean size, and at most 0.39 eV). Harder searches on other potentials found a form over 0.05 eV lower, in the bulk or at the boundary, in none of 40 random cases, and on the faces in 1 of 40.", "lab_check": "This sort missed its lab check, of segregation energies in metals. Differences between guests' enthalpies in one metal were off by 0.43 eV, or 139% of their measured size. The median of three of our higher-energy boundaries stood for a polycrystal. Ours is the lowest site's energy at 0 K, while a measurement is made hot, and averages over many sites.", "clean_boundary": {"method": "r²SCAN", "crystal": "bcc", "sigma": 11, "disorientation_deg": 50.48, "energy_J_m2": 2.032, "excess_volume_A": 0.28, "work_of_separation_J_m2": 4.6, "roomiest_hole_radius_A": 2.22, "roomiest_hole_radius_in_the_bulk_A": 1.76, "repeat_in_coincidence_cells": 1, "found_by": "A search of 5,109 trials on interatomic potentials, ranked by the learned PET-MAD, varied the grains' slide, the boundary's number of atoms and its repeat, at the crystal's composition. r²SCAN relaxed the lowest candidates, and this is the lowest of those that ended soundly, or the simplest that ties with it."}, "in_the_perfect_crystal": [{"form": "in place of Mo", "r²SCAN": {"site_without_the_guest": {"neighbours": "14 Mo at a mean 2.91 Å", "Voronoi_volume_A3": 15.6}, "guest_to_neighbours_A": {"Mo": [2.72, 2.72, 2.72, 2.73, 2.73, 2.73, 2.73, 2.73, 3.14, 3.14, 3.14, 3.14, 3.14, 3.14]}, "guest_Voronoi_volume_A3": 15.6, "largest_move_of_the_host_A": 0.01, "guest_Bader_charge_e": -0.83}}], "at_the_boundary": [{"form": "in place of Mo, 0.2 Å from the plane (the tightest site)", "such_places_per_nm2": 3.04, "r²SCAN": {"site_without_the_guest": {"neighbours": "11 Mo at a mean 2.77 Å", "Voronoi_volume_A3": 15.1}, "guest_to_neighbours_A": {"Mo": [2.48, 2.52, 2.67, 2.67, 2.67, 2.67, 2.72, 2.94, 2.95, 2.98, 2.98]}, "guest_Voronoi_volume_A3": 14.8, "largest_move_of_the_host_A": 0.06, "guest_Bader_charge_e": -0.9, "segregation_energy_eV": -0.47}}, {"form": "in place of Mo, 1.5 Å from the plane", "such_places_per_nm2": 3.04, "r²SCAN": {"site_without_the_guest": {"neighbours": "11 Mo at a mean 2.80 Å", "Voronoi_volume_A3": 15.4}, "guest_to_neighbours_A": {"Mo": [2.57, 2.58, 2.66, 2.66, 2.69, 2.69, 2.71, 2.92, 3.0, 3.15, 3.15]}, "guest_Voronoi_volume_A3": 15.3, "largest_move_of_the_host_A": 0.06, "guest_Bader_charge_e": -0.81, "segregation_energy_eV": -0.26}}, {"form": "in place of Mo, 1.1 Å from the plane", "such_places_per_nm2": 3.04, "r²SCAN": {"site_without_the_guest": {"neighbours": "11 Mo at a mean 2.83 Å", "Voronoi_volume_A3": 15.8}, "guest_to_neighbours_A": {"Mo": [2.56, 2.58, 2.66, 2.66, 2.69, 2.69, 2.72, 2.99, 3.14, 3.15, 3.15]}, "guest_Voronoi_volume_A3": 15.6, "largest_move_of_the_host_A": 0.06, "guest_Bader_charge_e": -0.78, "segregation_energy_eV": -0.25}}, {"form": "in place of Mo, 2.0 Å from the plane", "such_places_per_nm2": 3.04, "r²SCAN": {"site_without_the_guest": {"neighbours": "8 Mo at a mean 2.75 Å", "Voronoi_volume_A3": 16.6}, "guest_to_neighbours_A": {"Mo": [2.48, 2.57, 2.65, 2.68, 2.68, 2.83, 3.01, 3.02, 3.08]}, "guest_Voronoi_volume_A3": 16.4, "largest_move_of_the_host_A": 0.07, "guest_Bader_charge_e": -0.77, "segregation_energy_eV": -0.19}}, {"form": "in place of Mo, 2.3 Å from the plane", "such_places_per_nm2": 3.04, "r²SCAN": {"site_without_the_guest": {"neighbours": "11 Mo at a mean 2.85 Å", "Voronoi_volume_A3": 16.0}, "guest_to_neighbours_A": {"Mo": [2.52, 2.61, 2.64, 2.69, 2.69, 2.83, 2.98, 2.98, 3.05, 3.05, 3.1]}, "guest_Voronoi_volume_A3": 15.8, "largest_move_of_the_host_A": 0.05, "guest_Bader_charge_e": -0.81, "segregation_energy_eV": -0.18}}, {"form": "in place of Mo, 3.7 Å from the plane", "such_places_per_nm2": 3.04, "r²SCAN": {"site_without_the_guest": {"neighbours": "13 Mo at a mean 2.88 Å", "Voronoi_volume_A3": 15.6}, "guest_to_neighbours_A": {"Mo": [2.58, 2.68, 2.69, 2.69, 2.73, 2.73, 2.73, 2.78, 3.1, 3.13, 3.13, 3.18, 3.19]}, "guest_Voronoi_volume_A3": 15.5, "largest_move_of_the_host_A": 0.51, "guest_Bader_charge_e": -0.82, "segregation_energy_eV": -0.12}}, {"form": "in place of Mo, 0.4 Å from the plane (the roomiest site)", "such_places_per_nm2": 3.04, "r²SCAN": {"site_without_the_guest": {"neighbours": "10 Mo at a mean 3.01 Å", "Voronoi_volume_A3": 19.8}, "guest_to_neighbours_A": {"Mo": [2.66, 2.82, 2.84, 2.86, 2.86, 2.98, 2.98, 3.18, 3.18, 3.2]}, "guest_Voronoi_volume_A3": 19.4, "largest_move_of_the_host_A": 0.05, "guest_Bader_charge_e": -0.53, "segregation_energy_eV": 0.28}}], "lowest_form": {"segregation_energy_eV": {"r²SCAN": -0.47, "PBEsol": -0.44, "RPBE": -0.45}, "agreement": "The methods agree on the sign. In r²SCAN, PBEsol and RPBE the boundary binds the guest. They span 0.03 eV, or 6% of the largest."}, "cohesion": {"method": "The cell is parted at the weakest cut that was found for the clean boundary (others may be as weak) by 13 Å of vacuum, with a dipole correction, and relaxed. The change in the work of separation is the guest's energy on the faces less that in its lowest form at the boundary (Rice and Wang's measure), so a positive one strengthens it and a negative one embrittles it. This is ideal brittle parting, with no plasticity, and it matters only as far as the guest gathers there. r²SCAN relaxed 5 of the potential's forms on the faces. Some places that would also draw an added Mo atom out of the perfect crystal aren't counted for an added guest.", "lab_check": "This sort passed its lab check, of the sign of a guest's effect on cohesion in metals. Most of those measurements are loose, and the size of the change is unchecked.", "with_the_guest_in_its_lowest_form_on_or_just_under_either_face": {"form": "in place of Mo, 1.7 Å beneath the outermost plane of a face", "r²SCAN": {"site_without_the_guest": {"neighbours": "12 Mo at a mean 2.89 Å"}, "guest_to_neighbours_A": {"Mo": [2.61, 2.61, 2.7, 2.73, 2.76, 2.76, 2.76, 3.08, 3.08, 3.1, 3.1, 3.16]}, "guest_Voronoi_volume_A3": 18.2, "largest_move_of_the_host_A": 0.06, "guest_Bader_charge_e": -0.71, "change_in_work_function_eV": 0.0, "segregation_energy_eV": -0.13}, "change_in_work_of_separation_eV_per_guest": {"r²SCAN": 0.35, "PBEsol": 0.33, "RPBE": 0.33}, "at_this_coverage": {"r²SCAN": {"J_m2": 0.06, "percent_of_the_clean_work": 1.2}}, "agreement": "The methods agree on the sign. In r²SCAN, PBEsol and RPBE it raises the work of separation of the boundary. They span 0.02 eV, or 6% of the largest."}, "with_the_guest_left_where_that_cut_finds_it": {"form": "in place of Mo, in the outermost plane of a face", "r²SCAN": {"site_without_the_guest": {"neighbours": "5 Mo at a mean 2.65 Å"}, "guest_to_neighbours_A": {"Mo": [2.47, 2.56, 2.56, 2.58, 2.9]}, "largest_move_of_the_host_A": 0.04, "guest_Bader_charge_e": -0.76, "change_in_work_function_eV": 0.1, "segregation_energy_eV": 0.18}, "change_in_work_of_separation_eV_per_guest": {"r²SCAN": 0.65, "PBEsol": 0.6, "RPBE": 0.58}, "at_this_coverage": {"r²SCAN": {"J_m2": 0.11, "percent_of_the_clean_work": 2.3}}, "agreement": "The methods agree on the sign. In r²SCAN, PBEsol and RPBE it raises the work of this parting, which isn't the easiest. They span 0.07 eV, or 11% of the largest."}}, "structure": {"about": "The lowest form at the boundary, relaxed in r²SCAN, in Å, from the guest outwards. The boundary is normal to z.", "cell": [[6.684, 7.389, 0.0], [-6.684, 7.389, 0.0], [0.0, 0.0, 27.151]], "atoms": "Re 0.00 0.00 0.00; Mo 0.00 -1.33 -2.10; Mo 0.00 -1.41 2.09; Mo 2.22 0.75 -1.27; Mo 2.22 0.68 1.30; Mo -2.22 0.75 -1.27; Mo -2.22 0.68 1.30; Mo 0.00 2.72 0.04; Mo 0.00 1.39 2.59; Mo 0.00 1.48 -2.54; Mo 2.18 -2.02 0.24; Mo -2.19 -2.02 0.24; Mo 0.00 -3.91 -1.42; Mo 2.22 -0.60 -3.47; Mo -2.22 -0.60 -3.47; Mo 2.22 -0.69 3.49; Mo -2.22 -0.69 3.49; Mo 0.00 -4.00 1.51; Mo 2.23 3.39 1.50; Mo -2.24 3.39 1.50; Mo 2.23 3.49 -1.41; Mo -2.23 3.49 -1.41; Mo 4.45 -0.07 0.00; Mo -4.45 -0.07 0.00; Mo 2.22 -3.26 -2.84; Mo -2.23 -3.26 -2.84; Mo 0.00 0.11 -4.88; Mo 0.00 0.00 4.91; Mo 0.00 4.03 2.92; Mo 2.22 -3.36 2.93; Mo -2.22 -3.36 2.93; Mo 2.23 2.16 -3.92; Mo -2.23 2.16 -3.92; Mo 2.23 2.05 3.99; Mo -2.23 2.05 3.99; Mo 0.00 4.13 -2.84; Mo 0.00 -2.61 -4.38; Mo 4.45 -1.33 -2.14; Mo -4.46 -1.33 -2.14; Mo 4.45 -1.41 2.13; Mo -4.45 -1.41 2.13; Mo 2.22 -4.67 0.04; Mo -2.23 -4.67 0.04; Mo 0.00 -2.70 4.42; Mo 4.46 1.39 2.60; Mo 4.46 1.48 -2.55; Mo -4.46 1.39 2.60; Mo -4.46 1.48 -2.55; Mo 0.00 5.37 0.27; Mo 0.00 2.79 -5.34; Mo 0.00 2.69 5.39; Mo 2.22 -1.93 -5.80; Mo -2.23 -1.93 -5.80; Mo 0.00 -5.23 -3.93; Mo 2.22 -2.03 5.84; Mo -2.23 -2.03 5.84; Mo 4.45 0.12 -4.88; Mo -4.46 0.12 -4.89; Mo 4.45 0.01 4.92; Mo -4.46 0.01 4.92; Mo 0.00 -5.34 3.99; Mo 2.22 0.77 -6.28; Mo -2.23 0.77 -6.28; Mo 2.22 0.66 6.33; Mo -2.23 0.66 6.33; Mo 0.00 -6.65 -1.28; Mo 2.23 4.69 4.41; Mo -2.23 4.69 4.41; Mo 0.00 -6.72 1.30; Mo 2.23 4.79 -4.37; Mo -2.23 4.79 -4.37; Mo 0.00 -1.25 -7.25; Mo 2.23 -4.60 -5.34; Mo -2.23 -4.60 -5.34; Mo 0.00 -1.35 7.29; Mo 2.23 -4.70 5.39; Mo -2.23 -4.70 5.39; Mo 0.00 6.70 3.50; Mo 0.00 6.79 -3.48; Mo 0.00 -3.94 -6.76; Mo 0.00 1.45 -7.73; Mo 0.00 1.35 7.77; Mo 2.22 3.45 -6.76; Mo 2.22 3.35 6.81; Mo -2.23 3.45 -6.76; Mo -2.23 3.35 6.81; Mo 0.00 -4.04 6.81; Mo 0.00 5.35 5.84; Mo 0.00 5.46 -5.80; Mo 4.45 -1.25 -7.25; Mo -4.46 -1.25 -7.25; Mo 4.45 -1.35 7.29; Mo -4.46 -1.35 7.29; Mo 2.22 -0.59 -8.66; Mo -2.23 -0.59 -8.66; Mo 2.22 -0.70 8.69; Mo -2.23 -0.70 8.69; Mo 4.45 1.45 -7.73; Mo -4.46 1.45 -7.73; Mo 4.45 1.35 7.78; Mo -4.46 1.35 7.78; Mo 2.22 -3.28 -8.18; Mo -2.23 -3.28 -8.18; Mo 0.00 -6.62 -6.29; Mo 0.00 4.11 -8.18; Mo 0.00 4.01 8.23; Mo 2.22 -3.38 8.23; Mo -2.23 -3.38 8.23; Mo 0.00 -6.73 6.33; Mo 2.22 2.11 -9.16; Mo -2.23 2.11 -9.16; Mo 2.22 2.02 9.20; Mo -2.23 2.02 9.20; Mo -0.01 -2.64 -9.58; Mo -0.01 -2.75 9.65; Mo -0.01 0.11 -10.08; Mo -0.01 0.01 10.10; Mo 0.00 -5.27 -9.16; Mo 0.00 -5.37 9.20; Mo 2.22 4.75 -9.59; Mo -2.23 4.75 -9.58; Mo 2.22 4.64 9.65; Mo -2.23 4.64 9.65; Mo 0.00 6.69 8.69; Mo -0.01 2.78 -10.64; Mo 0.00 6.80 -8.66; Mo 4.45 0.11 -10.08; Mo -4.46 0.11 -10.08; Mo 4.45 0.01 10.10; Mo -4.46 0.01 10.10; Mo -0.01 2.68 10.73; Mo 2.22 -1.97 -10.98; Mo -2.23 -1.97 -10.98; Mo 2.22 -2.07 11.03; Mo -2.23 -2.07 11.03; Mo 2.22 0.74 11.44; Mo -2.23 0.74 11.44; Mo 2.22 0.83 -11.45; Mo -2.23 0.83 -11.45; Mo 2.22 -4.61 -10.65; Mo -2.23 -4.61 -10.65; Mo 2.22 -4.71 10.73; Mo -2.23 -4.71 10.73; Mo -0.01 5.42 -10.98; Mo 0.00 5.32 11.03; Mo -0.01 -1.26 -12.27; Mo -0.01 -1.33 12.30; Mo -0.01 -3.97 -12.07; Mo 2.22 3.42 -12.07; Mo -2.23 3.41 -12.07; Mo 2.22 3.32 12.16; Mo -2.23 3.32 12.16; Mo -0.01 -4.07 12.16; Mo 4.45 -1.26 -12.27; Mo -4.46 -1.26 -12.27; Mo 4.45 -1.33 12.30; Mo -4.46 -1.33 12.30; Mo -0.01 -6.56 -11.45; Mo -0.01 -6.65 11.44; Mo -0.01 1.45 -13.32; Mo 2.22 -0.52 13.57; Mo -2.23 -0.52 13.57; Mo 2.22 -3.30 -13.53; Mo -2.23 -3.30 -13.53; Mo 4.45 1.45 -13.32; Mo -4.46 1.45 -13.32; Mo -0.01 4.09 -13.53; Mo -0.01 6.87 13.57"}, "run_times": ["relaxations with the learned potential PET-MAD, which propose the guest's sites, 3 runs (128 to 168 atoms): 66 to 148 s each on 16 vCPUs (AMD EPYC, Intel Xeon).", "r²SCAN relaxation, 4 runs (128 to 129 atoms): 177 to 672 s each on 8 vCPUs (AMD EPYC).", "r²SCAN single point, with a search for lower electronic states, in the DFT code, 9 runs (128 to 168 atoms): 340 to 2,588 s each on 16 vCPUs (AMD EPYC, Intel Xeon).", "r²SCAN single point, with a search for lower electronic states, in the DFT code, 2 runs (128 to 168 atoms): 40 to 97 s each on one H200.", "PBEsol stresses of the perfect crystal, for its lattice, in the DFT code (1 atoms): 5 s on 16 vCPUs (AMD EPYC).", "PBEsol single point, with a search for lower electronic states, in the DFT code, 4 runs (128 to 168 atoms): 28 to 39 s each on one H100.", "PBEsol single point, with a search for lower electronic states, in the DFT code, 3 runs (128 to 168 atoms): 21 to 31 s each on one H200.", "RPBE stresses of the perfect crystal, for its lattice, in the DFT code (1 atoms): 4 s on 16 vCPUs (AMD EPYC).", "RPBE single point, with a search for lower electronic states, in the DFT code, 3 runs (128 to 168 atoms): 21 to 35 s each on one H200.", "RPBE single point, with a search for lower electronic states, in the DFT code, 4 runs (128 to 168 atoms): 17 to 42 s each on one H100.", "r²SCAN relaxation, 10 runs (168 atoms): 373 to 1,773 s each on 16 vCPUs (AMD EPYC, Intel Xeon).", "r²SCAN relaxation (168 atoms): 22 s on one H200.", "r²SCAN relaxation, 6 runs (168 atoms): 17 to 28 s each on one H100.", "r²SCAN single point, with a search for lower electronic states, in the DFT code, 3 runs (168 atoms): 101 to 126 s each on one H100."]}